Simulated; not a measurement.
{"series": "Adsorption of the methylaluminium chlorides on Si(110), with one H on each top Si atom, beyond DFT", "what_changes": "the number of Cl", "about": "These values are gathered from the members' own records, and the series may have further members that aren't given here. A pair of members is compared in the methods that have both. The methods disagree on it if two put it in opposite orders, each by more than any stated margin, and it's otherwise too close to tell if one is within that margin. Signs are counted likewise. A percentage is null where the mean size is within the margin. Agreement between methods doesn't show that they're right.", "quantities": [{"quantity": "adsorption energy, in eV", "methods_and_checks": ["Plane-wave PAW DFT, with one adsorbate in a periodic slab's cell. A learned potential proposed the poses, r²SCAN+rVV10 relaxed the best, and the other functionals took its lowest structure, which they relaxed again on metals and left as it was elsewhere, so another form may be lower in them. Each value is for the lowest structure found in which the adsorbate stays whole, counted from the clean slab and the free adsorbate, and is negative for binding. A member that reacted in every start, or in effect in its lowest structure, is missing. Reactions weren't searched for and no barrier was calculated, so a member with no remark on a lower product may be only metastable too. Members can also differ in their cell, as each one's coverage shows, and unlike surfaces in their slab's thickness and in how fully they're ended. The methods beyond DFT are single points on r²SCAN+rVV10's structures. The RPA takes the whole slab and PBEsol's orbitals, and rSE adds renormalised single excitations. A CCSD(T)-corrected value is RPA+rSE's on the slab, or failing that r²SCAN+rVV10's, plus CCSD(T)'s difference from it on a capped cluster."], "members": [{"member": "AlMe3", "note": "0.8 per nm²; Al partly bonded to the surface's H at 2.15 Å; counted from the monomer, though its vapour can be largely dimers; in r²SCAN+rVV10 its class is unchecked against measurements; in CCSD(T) its class is unchecked against measurements", "CCSD(T)-corrected": -0.41, "RPA+rSE": -0.44, "RPA": -0.31, "r²SCAN+rVV10": -0.45, "rev-vdW-DF2": -0.44, "RPBE-D3": -0.41, "HSE06-D3": -0.55, "ωB97M-V": -0.5}, {"member": "AlMe2Cl", "note": "0.8 per nm²; Al partly bonded to the surface's H at 2.06 Å; counted from the monomer, though its vapour can be largely dimers; in r²SCAN+rVV10 its class is unchecked against measurements; in CCSD(T) its class is unchecked against measurements", "CCSD(T)-corrected": -0.45, "RPA+rSE": -0.49, "RPA": -0.35, "r²SCAN+rVV10": -0.5, "rev-vdW-DF2": -0.48, "RPBE-D3": -0.46, "HSE06-D3": -0.61, "ωB97M-V": -0.54}, {"member": "AlCl3", "note": "0.8 per nm²; Al partly bonded to the surface's H at 1.89 Å; counted from the monomer, though its vapour can be largely dimers; in r²SCAN+rVV10 its class is unchecked against measurements; in CCSD(T) its class is unchecked against measurements", "CCSD(T)-corrected": -0.6, "RPA+rSE": -0.65, "RPA": -0.49, "r²SCAN+rVV10": -0.66, "rev-vdW-DF2": -0.63, "RPBE-D3": -0.62, "HSE06-D3": -0.8, "ωB97M-V": -0.68}], "agreement": {"margin": 0.05, "all methods": {"on_each_member's_sign": {"agree": 3, "disagree": 0}, "on_each_pair's_order": {"agree": 2, "disagree": 0, "too_close_to_tell": 1}}, "RPA+rSE against CCSD(T)-corrected": {"on_each_member's_sign": {"agree": 3, "disagree": 0}, "on_each_pair's_order": {"agree": 2, "disagree": 0, "too_close_to_tell": 1}, "mean_difference": -0.04, "mean_absolute_difference_as_percent_of_the_mean_size": 8.2, "mean_absolute_difference_in_changes_between_members_as_percent_of_their_mean_size": 10.5}, "RPA against CCSD(T)-corrected": {"on_each_member's_sign": {"agree": 3, "disagree": 0}, "on_each_pair's_order": {"agree": 2, "disagree": 0, "too_close_to_tell": 1}, "mean_difference": 0.103, "mean_absolute_difference_as_percent_of_the_mean_size": 21.2, "mean_absolute_difference_in_changes_between_members_as_percent_of_their_mean_size": 5.3}, "r²SCAN+rVV10 against CCSD(T)-corrected": {"on_each_member's_sign": {"agree": 3, "disagree": 0}, "on_each_pair's_order": {"agree": 2, "disagree": 0, "too_close_to_tell": 1}, "mean_difference": -0.05, "mean_absolute_difference_as_percent_of_the_mean_size": 10.3, "mean_absolute_difference_in_changes_between_members_as_percent_of_their_mean_size": 10.5}, "rev-vdW-DF2 against CCSD(T)-corrected": {"on_each_member's_sign": {"agree": 3, "disagree": 0}, "on_each_pair's_order": {"agree": 2, "disagree": 0, "too_close_to_tell": 1}, "mean_difference": -0.03, "mean_absolute_difference_as_percent_of_the_mean_size": 6.2, "mean_absolute_difference_in_changes_between_members_as_percent_of_their_mean_size": 0.0}, "RPBE-D3 against CCSD(T)-corrected": {"on_each_member's_sign": {"agree": 3, "disagree": 0}, "on_each_pair's_order": {"agree": 2, "disagree": 0, "too_close_to_tell": 1}, "mean_difference": -0.01, "mean_absolute_difference_as_percent_of_the_mean_size": 2.1, "mean_absolute_difference_in_changes_between_members_as_percent_of_their_mean_size": 10.5}, "HSE06-D3 against CCSD(T)-corrected": {"on_each_member's_sign": {"agree": 3, "disagree": 0}, "on_each_pair's_order": {"agree": 2, "disagree": 0, "too_close_to_tell": 1}, "mean_difference": -0.167, "mean_absolute_difference_as_percent_of_the_mean_size": 34.2, "mean_absolute_difference_in_changes_between_members_as_percent_of_their_mean_size": 31.6}, "ωB97M-V against CCSD(T)-corrected": {"on_each_member's_sign": {"agree": 3, "disagree": 0}, "on_each_pair's_order": {"agree": 2, "disagree": 0, "too_close_to_tell": 1}, "mean_difference": -0.0867, "mean_absolute_difference_as_percent_of_the_mean_size": 17.8, "mean_absolute_difference_in_changes_between_members_as_percent_of_their_mean_size": 5.3}}}]}